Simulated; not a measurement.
{"property": "energy of slip along a plane", "host": "Cu", "host_structure": "fcc", "slip": "slip by 1/2[1 -1 0] on (1 1 1)", "series": ["The slip by 1/2[1 -1 0] on (1 1 1) in fcc crystals", "Slip in fcc Cu"], "definition": "It's the generalised stacking-fault energy: the excess over the perfect crystal, for each unit of area, as the crystal above a plane slips on that below. Its highest value is the unstable fault energy, and isn't a dislocation's Peierls barrier. On the straight path the atoms and the cell relax only along the normal. Its second half mirrors its first. On the free path they also relax sideways, at right angles to the vector. No atom relaxes along the vector, and the plane keeps its smallest cell, so a lower route may exist.", "method": "r²SCAN, with plane waves and PAW, in a leaning periodic cell of 11 atoms with no vacuum, and one slip plane in its 23 Å. The learned potential PET-MAD mapped 99 shifts, up to 0.9 Å to either side of the straight path. Its lowest route gave the free path's starts. The plane waves faded out smoothly about a cutoff of 450 eV, with Gaussian smearing of 0.2 eV, and energies are taken to zero width. It was relaxed on 18×18×2 k-points, and its energy is on 34×34×4. The DFT code's search for lower electronic states ran on each final structure, and included magnetic ones. PBEsol, RPBE and LDA repeated the highest points as single points on r²SCAN's structures, at 360, 360 and 360 eV. The structures were scaled by 0.997 for PBEsol, 1.027 for RPBE and 0.984 for LDA, which brings the pure host to that functional's own volume. There is no spin–orbit coupling, and no vibration or temperature. Neighbours are listed out to 3.08 Å, or to 1.22 times the nearest one's distance if that is more.", "known_errors": "The energy of slip hasn't been checked against measurements. Cells half as long again moved six curves' tops by 0.3% on average. A search on a wider grid, with about four times the points, found no lower unbroken path for any of 20 curves drawn at random.", "geometry_r2SCAN": {"vector_in_the_printed_cells_ang": [1.264, -2.19, 0.0], "its_length_ang": 2.528, "gap_between_the_atomic_planes_ang": 2.064}, "straight_path": {"highest_energy_mJ_per_m2": {"r2SCAN": 566, "PBEsol": 584, "RPBE": 464, "LDA": 614}, "agreement": "The methods agree on the sign. They span 150, or 27% of their mean size.", "its_share_of_the_vector": 0.5, "steepest_slope_r2SCAN_GPa": 7.12, "curve_r2SCAN": {"share_of_the_vector": [0.1, 0.2, 0.3, 0.4, 0.5], "energy_mJ_per_m2": [71.1, 237, 408, 525, 566], "restoring_stress_GPa": [5.28, 7.09, 5.87, 3.14, 0.0], "expansion_along_the_normal_ang": [0.03, 0.08, 0.14, 0.18, 0.19], "shortest_distance_across_the_plane_ang": ["Cu–Cu 2.43", "Cu–Cu 2.39", "Cu–Cu 2.37", "Cu–Cu 2.37", "Cu–Cu 2.37"]}, "at_the_highest_point_r2SCAN": {"on_the_coarser_mesh_mJ_per_m2": 581, "nearest_inequivalent_atoms": [{"element": "Cu", "height_ang": -5.26, "neighbours_ang": "12 Cu at 2.528", "bader_charge_e": 0.0}, {"element": "Cu", "height_ang": -3.19, "neighbours_ang": "12 Cu at 2.528", "bader_charge_e": 0.0}, {"element": "Cu", "height_ang": -1.13, "neighbours_ang": "1 Cu at 2.369, 9 Cu at 2.528, 2 Cu at 2.968", "bader_charge_e": 0.0}], "cell_ang": [[2.528, 0.0, 0.0], [1.264, 2.19, 0.0], [0.632, 0.365, 22.902]], "atoms_ang": ["Cu 1.264 0.730 1.006", "Cu 2.528 1.460 3.071", "Cu 3.793 2.190 5.136", "Cu 1.264 0.730 7.200", "Cu 2.528 1.460 9.265", "Cu 1.896 1.095 11.519", "Cu 3.160 1.825 13.584", "Cu 0.632 0.365 15.648", "Cu 1.896 1.095 17.713", "Cu 3.160 1.825 19.778", "Cu 0.632 0.365 21.843"]}}, "free_path": {"highest_energy_mJ_per_m2": {"r2SCAN": 187, "PBEsol": 191, "RPBE": 153, "LDA": 202}, "agreement": "The methods agree on the sign. They span 49, or 27% of their mean size.", "its_share_of_the_vector": 0.74, "curve_r2SCAN": {"share_of_the_vector": [0.1, 0.2, 0.3, 0.4, 0.5, 0.6, 0.7, 0.74, 0.8, 0.9], "energy_mJ_per_m2": [64.4, 164, 180, 104, 48.4, 104, 180, 187, 164, 64.4], "restoring_stress_GPa": [4.29, 2.73, -1.53, -3.56, 0.0, 3.56, 1.53, -0.19, -2.73, -4.29], "expansion_along_the_normal_ang": [0.02, 0.06, 0.06, 0.04, 0.02, 0.04, 0.06, 0.06, 0.06, 0.02], "move_to_the_side_ang": [-0.08, -0.26, -0.46, -0.64, -0.73, -0.64, -0.46, -0.38, -0.26, -0.08], "shortest_distance_across_the_plane_ang": ["Cu–Cu 2.45", "Cu–Cu 2.45", "Cu–Cu 2.46", "Cu–Cu 2.46", "Cu–Cu 2.54", "Cu–Cu 2.46", "Cu–Cu 2.46", "Cu–Cu 2.47", "Cu–Cu 2.45", "Cu–Cu 2.45"]}, "at_the_highest_point_r2SCAN": {"on_the_coarser_mesh_mJ_per_m2": 204, "nearest_inequivalent_atoms": [{"element": "Cu", "height_ang": -5.19, "neighbours_ang": "12 Cu at 2.528", "bader_charge_e": 0.0}, {"element": "Cu", "height_ang": -3.13, "neighbours_ang": "12 Cu at 2.528", "bader_charge_e": 0.0}, {"element": "Cu", "height_ang": -1.06, "neighbours_ang": "2 Cu at 2.470, 9 Cu at 2.528, 1 Cu at 3.029, 1 Cu at 3.069", "bader_charge_e": 0.0}], "cell_ang": [[2.528, 0.0, 0.0], [1.264, 2.19, 0.0], [0.608, -0.349, 22.771]], "atoms_ang": ["Cu 1.255 0.725 0.994", "Cu 2.519 1.454 3.059", "Cu 2.519 -0.005 5.124", "Cu 1.256 0.725 7.188", "Cu 2.518 1.454 9.253", "Cu 1.863 0.375 11.375", "Cu 3.126 1.104 13.440", "Cu 1.863 1.835 15.504", "Cu 1.863 0.375 17.569", "Cu 3.127 1.104 19.634", "Cu 1.863 1.835 21.699"]}}, "perfect_crystal_r2SCAN": {"space_group": "Fm-3m (225)", "unstrained_cell_to_which_the_indices_refer": {"a_ang": 3.576, "b_ang": 3.576, "c_ang": 3.576, "alpha": 90.0, "beta": 90.0, "gamma": 90.0}, "bulk_modulus_at_fixed_shape_and_sites_GPa": 162, "atoms": [{"element": "Cu", "neighbours_ang": "12 Cu at 2.528", "bader_charge_e": 0.0}]}, "run_times": ["r²SCAN relaxation of the perfect crystal, in the DFT code (1 atoms): 12 s on 8 vCPUs (AMD EPYC).", "a search of paths of slip on the learned potential PET-MAD (6 atoms): 16 s on 16 vCPUs (Intel Xeon).", "r²SCAN single points of the perfect crystal, in the DFT code (11 atoms): 240 s on 8 vCPUs (AMD EPYC).", "r²SCAN relaxations and single points along a slip, in the DFT code, 2 runs (11 atoms): 219 to 803 s each on 16 vCPUs (AMD EPYC).", "r²SCAN relaxations and single points along a slip, in the DFT code, in which at least one calculation stopped for want of memory, 2 runs (11 atoms): 246 to 2,366 s each on 16 vCPUs (AMD EPYC).", "PBEsol search for the perfect crystal's volume, in the DFT code (1 atoms): 4 s on 8 vCPUs (AMD EPYC).", "PBEsol single points on r²SCAN's structures, in the DFT code (11 atoms): 121 s on 32 vCPUs (AMD EPYC).", "RPBE search for the perfect crystal's volume, in the DFT code (1 atoms): 6 s on 8 vCPUs (AMD EPYC).", "RPBE single points on r²SCAN's structures, in the DFT code (11 atoms): 211 s on 16 vCPUs (AMD EPYC).", "LDA search for the perfect crystal's volume, in the DFT code (1 atoms): 4 s on 8 vCPUs (AMD EPYC).", "LDA single points on r²SCAN's structures, in the DFT code (11 atoms): 107 s on 32 vCPUs (AMD EPYC)."]}